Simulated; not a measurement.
{"series": "Ordered monolayers: R–PO(OH)₂ → RPO₃H* + ½ H₂; bare Ti(0001); 4.49 molecules per nm²", "what_changes": "the tail", "about": "These values are gathered from the members' own records, and the series may have further members that aren't given here. A pair of members is compared in the methods that have both. The methods disagree on it if two put it in opposite orders, each by more than any stated margin, and it's otherwise too close to tell if one is within that margin. Signs are counted likewise. A percentage is null where the mean size is within the margin. Agreement between methods doesn't show that they're right.", "quantities": [{"quantity": "the energy of the equation, per molecule, in eV", "methods_and_checks": ["Plane-wave PAW DFT in VASP 6.6.1, at 0 K with no vibrations. rev-vdW-DF2 relaxed the structures, and r²SCAN+rVV10, optB88-vdW and BEEF-vdW are single points on those. These calculations missed our marks against measured monolayers, as their changes of work function are off by 69 to 87%, mostly too negative, and their energies are unchecked. A second, harder search of 55 random layers found a packing over 0.1 eV lower for 3 of them, by up to 0.3 eV (16%). It moved their changes of work function, which depend strongly on the packing, by about 0.14 eV (12%) on average, and by up to 1.6 eV."], "members": [{"member": "R = butyl", "note": "A run with spin in rev-vdW-DF2, on the relaxations' k-points, kept 1.8 μB a cell, which the values leave out.", "rev-vdW-DF2": -4.12, "r²SCAN+rVV10": -4.46, "optB88-vdW": -4.39, "BEEF-vdW": -3.61}, {"member": "R = octyl", "note": "A run with spin in rev-vdW-DF2, on the relaxations' k-points, kept 1.8 μB a cell, which the values leave out.", "rev-vdW-DF2": -4.45, "r²SCAN+rVV10": -4.8, "optB88-vdW": -4.87, "BEEF-vdW": -3.84}, {"member": "R = dodecyl", "note": "A run with spin in rev-vdW-DF2, on the relaxations' k-points, kept 1.8 μB a cell, which the values leave out.", "rev-vdW-DF2": -4.79, "r²SCAN+rVV10": -5.15, "optB88-vdW": -5.36, "BEEF-vdW": -4.14}, {"member": "R = octadecyl", "note": "A run with spin in rev-vdW-DF2, on the relaxations' k-points, kept 1.8 μB a cell, which the values leave out.", "rev-vdW-DF2": -5.27, "r²SCAN+rVV10": -5.65, "optB88-vdW": -6.05, "BEEF-vdW": -4.39}], "agreement": {"margin": 0.1, "all methods": {"on_each_member's_sign": {"agree": 4, "disagree": 0}, "on_each_pair's_order": {"agree": 6, "disagree": 0}}, "r²SCAN+rVV10 against rev-vdW-DF2": {"on_each_member's_sign": {"agree": 4, "disagree": 0}, "on_each_pair's_order": {"agree": 6, "disagree": 0}, "mean_difference": -0.358, "mean_absolute_difference_as_percent_of_the_mean_size": 7.7, "mean_absolute_difference_in_changes_between_members_as_percent_of_their_mean_size": 3.4}, "optB88-vdW against rev-vdW-DF2": {"on_each_member's_sign": {"agree": 4, "disagree": 0}, "on_each_pair's_order": {"agree": 6, "disagree": 0}, "mean_difference": -0.51, "mean_absolute_difference_as_percent_of_the_mean_size": 11.0, "mean_absolute_difference_in_changes_between_members_as_percent_of_their_mean_size": 44.3}, "BEEF-vdW against rev-vdW-DF2": {"on_each_member's_sign": {"agree": 4, "disagree": 0}, "on_each_pair's_order": {"agree": 6, "disagree": 0}, "mean_difference": 0.663, "mean_absolute_difference_as_percent_of_the_mean_size": 14.2, "mean_absolute_difference_in_changes_between_members_as_percent_of_their_mean_size": 30.3}}}, {"quantity": "the change of work function, in eV", "methods_and_checks": ["Plane-wave PAW DFT in VASP 6.6.1, at 0 K with no vibrations. rev-vdW-DF2 relaxed the structures, and r²SCAN+rVV10, optB88-vdW and BEEF-vdW are single points on those. These calculations missed our marks against measured monolayers, as their changes of work function are off by 69 to 87%, mostly too negative, and their energies are unchecked. A second, harder search of 55 random layers found a packing over 0.1 eV lower for 3 of them, by up to 0.3 eV (16%). It moved their changes of work function, which depend strongly on the packing, by about 0.14 eV (12%) on average, and by up to 1.6 eV."], "members": [{"member": "R = butyl", "note": "A run with spin in rev-vdW-DF2, on the relaxations' k-points, kept 1.8 μB a cell, which the values leave out.", "rev-vdW-DF2": -2.22, "r²SCAN+rVV10": -2.48, "optB88-vdW": -2.2, "BEEF-vdW": -2.11}, {"member": "R = octyl", "note": "A run with spin in rev-vdW-DF2, on the relaxations' k-points, kept 1.8 μB a cell, which the values leave out.", "rev-vdW-DF2": -2.15, "r²SCAN+rVV10": -2.4, "optB88-vdW": -2.13, "BEEF-vdW": -2.05}, {"member": "R = dodecyl", "note": "A run with spin in rev-vdW-DF2, on the relaxations' k-points, kept 1.8 μB a cell, which the values leave out.", "rev-vdW-DF2": -2.15, "r²SCAN+rVV10": -2.4, "optB88-vdW": -2.13, "BEEF-vdW": -2.03}, {"member": "R = octadecyl", "note": "A run with spin in rev-vdW-DF2, on the relaxations' k-points, kept 1.8 μB a cell, which the values leave out.", "rev-vdW-DF2": -2.1, "r²SCAN+rVV10": -2.36, "optB88-vdW": -2.09, "BEEF-vdW": -1.99}], "agreement": {"margin": 0.3, "all methods": {"on_each_member's_sign": {"agree": 4, "disagree": 0}, "on_each_pair's_order": {"agree": 0, "disagree": 0, "too_close_to_tell": 6}}, "r²SCAN+rVV10 against rev-vdW-DF2": {"on_each_member's_sign": {"agree": 4, "disagree": 0}, "on_each_pair's_order": {"agree": 0, "disagree": 0, "too_close_to_tell": 6}, "mean_difference": -0.255, "mean_absolute_difference_as_percent_of_the_mean_size": 11.8, "mean_absolute_difference_in_changes_between_members_as_percent_of_their_mean_size": null}, "optB88-vdW against rev-vdW-DF2": {"on_each_member's_sign": {"agree": 4, "disagree": 0}, "on_each_pair's_order": {"agree": 0, "disagree": 0, "too_close_to_tell": 6}, "mean_difference": 0.0175, "mean_absolute_difference_as_percent_of_the_mean_size": 0.8, "mean_absolute_difference_in_changes_between_members_as_percent_of_their_mean_size": null}, "BEEF-vdW against rev-vdW-DF2": {"on_each_member's_sign": {"agree": 4, "disagree": 0}, "on_each_pair's_order": {"agree": 0, "disagree": 0, "too_close_to_tell": 6}, "mean_difference": 0.11, "mean_absolute_difference_as_percent_of_the_mean_size": 5.1, "mean_absolute_difference_in_changes_between_members_as_percent_of_their_mean_size": null}}}]}